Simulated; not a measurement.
{"material": "Fd-3m LaRu₂(100) on Amm2 BaTiO₃(100)", "family": "metals on semiconductors and insulators", "design": {"substrate": "BaTiO3 Amm2", "film": "LaRu2", "fit": 1}, "method": "One abrupt interface between two stoichiometric slabs in vacuum, at 0 K, with the film strained to the substrate. Indices are on the axes of each space group's standard setting. Each crystal was relaxed beforehand in r²SCAN+rVV10 in VASP. The learned potential PET-MAD ranked its faces and endings, and with D3 chose the arrangement, and but for magnetic metals and some other magnets set the film's thinning and inner displacements and each slab's far face, which DFT holds as they are. r²SCAN+rVV10 in our DFT code (PAW, 480 eV, dipole correction) relaxed up to 6 Å on each side of the interface, and the same atoms of each slab alone, for up to three pairs of endings. The values are those of the pair with the highest work of separation less the cost of its two cuts, which is the potential's less what the bare slabs gain in DFT. Band edges are those of the unstrained bulk crystals in HSE06, plus any spin–orbit shift from r²SCAN in VASP, lined up by the atoms' potentials in each slab's middle, and followed to the interface along any field there.", "check_against_measurements": {"summary": "The barriers were compared with published measurements on 249 pairs, whatever face was measured and with a pair's two barriers related by its measured gap, and were 0.45 eV off for electrons and 0.53 for holes (root mean square), with the largest misses on wide gaps. Their differences between two substrates under one metal beat predicting none, though for electrons only narrowly without the gaps of over 5 eV, but those between two metals on one substrate didn't: they were 0.44 eV off against 0.38, though 70% of those measured at 0.2 eV or more had the right sign. The works were compared with those of 62 pairs, mostly from liquid drops on ceramics or glass and then raised by 28% (the median by which the solid metals' calculated surface energies exceed their liquids' measured surface tensions), and were 0.76 J/m² too high on average, most of all on nitrides, SiC and diamond, and their differences were worse than predicting none (1.04 against 0.54 J/m²). The dipole is unchecked. Where two metals' barriers were calculated to differ by 0.65 eV or more, the measured difference was typically a third of that, so a ranking of metals is the calculation's, and may not hold in real contacts. The 25 electron barriers that were calculated at 0.6 eV or less, with 1.5 eV or more for holes, were 0.5 eV too low on average. About a fifth of the library was added after this comparison: most of its magnets, ordered alloys and semimetals, every crystal of over 24 atoms, and those with Pr, Nd or a noble gas. Eleven electron barriers with those metals, seven of them Cr's, were then 0.77 eV off, or 0.43 without Cr on BN, which was 2.2 eV too low. Three more were stopped unfinished.", "properties": {"electron barrier": {"bar": "missed, with an error in a change of substrate of 0.63 eV, against a bar of 0.40 and 1.31 for predicting no change", "least_change_taken_as_resolved": "0.65 eV"}, "hole barrier": {"bar": "missed, with an error in a change of substrate of 0.80 eV, against a bar of 0.40 and 1.71 for predicting no change", "least_change_taken_as_resolved": "0.8 eV"}}, "failed": {"a barrier's change between two metals on one substrate": "an error of 0.44 eV, against a bar of 0.40 and 0.38 for predicting no change", "work of separation": "an error in a change of 1.04 J/m², against a bar of 0.45 and 0.54 for predicting no change"}}, "known_limit": "Against measurements of liquid metals on crystals with a gap, this method's works of separation did worse than predicting no change. They are those of ideal, clean faces, and can be many times the measured ones, above all on diamond, SiC and nitrides.", "warnings": ["Nothing tests how far the two crystals would react in time, or whether this interface could be grown. Other faces, endings or oxygen contents can give very different values."], "caution": "Some of these results are doubtful; see the notes after them.", "substrate": {"formula": "BaTiO3", "space_group": "Amm2", "lattice_lengths_A": [3.972, 5.668, 5.683], "face": "(100)", "cells_in_the_ending": 1, "outer_planes_before_relaxing": "TiO₂, BaO at 2.0 Å", "on_the_relaxed_bare_face": "each element's outermost atom lies at a depth of 0.0 Å for O, 0.1 Å for Ti and 1.9 Å for Ba", "hse06_gap_eV": 3.52, "r2scan_rvv10_gap_without_spin_orbit_coupling_eV": 2.44, "spin_orbit_coupling_included": true, "bare_ionisation_energy_eV": 7.51, "bare_electron_affinity_eV": 4.0}, "film": {"formula": "LaRu2", "space_group": "Fd-3m", "lattice_lengths_A": [7.657, 7.657, 7.657], "face": "(100)", "cells_in_the_ending": 1, "outer_planes_before_relaxing": "Ru₂, La at 1.0 Å, Ru₂ at 1.9 Å, La at 2.9 Å", "on_the_relaxed_bare_face": "each element's outermost atom lies at a depth of 0.0 Å for Ru and 0.0 Å for La", "note": "The lattice lengths are the unstrained crystal's, and the bare levels the strained film's.", "bare_work_function_eV": 3.72}, "fit": "1 cell of LaRu₂(100) on 2 of BaTiO₃(100), with [01-1] along [010], in 32.2 Å² and 71 atoms; the film is strained by +5.0% and +4.7% in the plane and −8.6% along its normal", "values": {"electron_barrier_eV": 0.17, "hole_barrier_eV": 3.35, "work_of_separation_J_per_m2": 2.52, "shortest_distance_across_A": 2.3, "interface_dipole_eV": -0.44}, "standard_errors": {"work_of_separation_J_per_m2": 0.01, "electron_barrier_eV": 0.2, "hole_barrier_eV": 0.2, "interface_dipole_eV": 0.36, "shortest_distance_across_A": 0.04}, "definitions": {"electron_barrier_eV": "The substrate's conduction edge less the Fermi level.", "hole_barrier_eV": "The Fermi level less the substrate's valence edge.", "work_of_separation_J_per_m2": "The energy to part the interface into two relaxed slabs, with the film still strained.", "shortest_distance_across_A": "The shortest distance between an atom of the substrate and one of the film.", "interface_dipole_eV": "How far joining raises the film's levels against the substrate's, from where a common vacuum level puts them.", "standard_errors": "Rough allowances for tied endings, a field in a slab, charge in r²SCAN's bands or a semimetal's gap on the k-mesh. They aren't statistical, and leave out the method's own error."}, "search": ["the learned potential PET-MAD, with D3's dispersion, relaxed 64 placings of 6 pairs of endings, and has a work of separation of 2.71 J/m² for this one", "BaTiO₃ ends, before relaxing and in one cell of its face, in TiO₂, BaO at 2.0 Å", "LaRu₂ ends, before relaxing and in one cell of its face, in Ru₂, La at 1.0 Å, Ru₂ at 1.9 Å, La at 2.9 Å"], "other_endings": ["in the same DFT with LaRu₂ ending in Ru, La at 1.0 Å, Ru₂ at 1.9 Å, La at 2.9 Å (the cut goes through a plane of Ru₂, and leaves it partly filled, with Ru), which ranks 0.06 J/m² behind: electron barrier 0.24 eV, hole barrier 3.27 eV, dipole −1.04 eV and work of separation 2.51 J/m², with a bare work function of 3.21 eV for LaRu₂ and Ru–O nearest across (its joined cell's furthest atom, of La, moved 0.60 Å; less sure, for charge in r²SCAN's own bands)", "in the same DFT with LaRu₂ ending in La, Ru₂ at 1.0 Å, La at 1.9 Å, Ru₂ at 2.9 Å, which ranks 0.41 J/m² behind: electron barrier 0.21 eV, hole barrier 3.31 eV, dipole −1.59 eV and work of separation 2.05 J/m², with a bare work function of 2.61 eV for LaRu₂ and Ru–O nearest across (its joined cell's furthest atom, of La, moved 0.95 Å; less sure, for charge in r²SCAN's own bands and a rearranged bare slab)", "another pair of endings ties with the first, in this ranking or in the potential's alone, so its values could have come first"], "bonding": "shortest distance across 2.30 Å (Ru–O, the film's atom first); contacts within 1.17 times their covalent radii and 0.7 Å of both atoms' shortest: Ru–O 12.4 per nm² at 2.30 Å, Ru–Ti 12.4 per nm² at 2.48–3.50 Å, La–O 12.4 per nm² at 2.62 Å", "structure": {"cell_A": [[-4.003, 4.013, 0.0], [-4.024, -4.013, 0.0], [0.0, 0.0, 44.8]], "symbols": "Ba O Ti O O Ba O Ti O O Ba O Ti O O Ba O Ti O O Ba O Ti O O Ba O Ti O O Ba O Ti O O Ba O Ti O O Ba O Ti O O Ba O Ti O O La Ru Ru La Ru Ru La Ru Ru La Ru Ru La Ru Ru La Ru Ru La Ru Ru", "substrate_atoms": 50, "positions_from_the_learned_potential_A": [[-4.01, -0.0, 7.04], [-5.97, -1.95, 6.99], [-2.03, 1.97, 8.88], [-1.97, 0.07, 8.9], [-3.94, 2.05, 8.9], [-4.01, 0.0, 10.94], [-5.97, -1.95, 10.93], [-2.04, 1.97, 12.9], [-1.96, 0.08, 12.9], [-3.93, 2.06, 12.9], [-4.01, 0.01, 14.88], [-5.97, -1.95, 14.88], [-2.04, 1.97, 16.87], [-1.96, 0.08, 16.87], [-3.93, 2.06, 16.87], [-4.01, 0.01, 18.86], [-5.97, -1.95, 18.86], [-2.04, 1.98, 20.81], [-1.95, 0.06, 20.86], [-3.94, 2.06, 20.86], [-3.99, 0.03, 22.78], [-5.97, -1.95, 22.77], [-5.98, -1.97, 24.76], [-2.01, 0.03, 24.93], [-3.97, 2.0, 24.93], [-8.02, -0.0, 7.04], [-1.96, -1.95, 6.99], [-6.04, 1.97, 8.88], [-5.98, 0.07, 8.9], [-3.95, -1.97, 8.9], [-8.02, 0.0, 10.94], [-1.96, -1.95, 10.93], [-6.06, 1.97, 12.9], [-5.97, 0.08, 12.9], [-3.94, -1.96, 12.9], [-8.02, 0.01, 14.88], [-5.96, 2.06, 14.88], [-6.06, 1.97, 16.87], [-5.97, 0.08, 16.87], [-3.94, -1.96, 16.87], [-8.02, 0.01, 18.86], [-5.96, 2.06, 18.86], [-2.04, -2.02, 20.76], [-5.96, 0.1, 20.86], [-3.91, -1.96, 20.86], [-7.99, 0.03, 22.86], [-5.97, 2.05, 22.94], [-1.97, -1.97, 24.8], [-5.92, 0.06, 24.93], [-3.96, -1.91, 24.93], [-8.0, 0.02, 37.81], [-4.84, 0.91, 36.86], [-3.11, -0.82, 36.85], [-5.98, -1.97, 36.02], [-6.99, 1.03, 35.42], [-4.96, 3.06, 35.41], [-3.98, 0.04, 34.28], [-4.95, -3.02, 33.5], [-7.04, -0.91, 33.5], [-1.98, -1.96, 32.59], [-2.93, 1.07, 31.74], [-5.04, -1.0, 31.75], [-3.99, -3.97, 30.75], [-4.87, 0.92, 29.94], [-3.09, -0.85, 29.93], [-5.99, -1.97, 29.01], [-6.81, 1.21, 28.11], [-1.14, -1.13, 28.1], [-3.97, 0.04, 26.66], [-4.91, -3.05, 26.66], [-7.06, -0.89, 26.66]], "relaxed_positions_A": [[-4.01, -0.0, 7.04], [-5.97, -1.95, 6.99], [-2.03, 1.97, 8.88], [-1.97, 0.07, 8.9], [-3.94, 2.05, 8.9], [-4.01, 0.0, 10.94], [-5.97, -1.95, 10.93], [-2.04, 1.97, 12.9], [-1.96, 0.08, 12.9], [-3.93, 2.06, 12.9], [-4.01, 0.01, 14.88], [-5.97, -1.95, 14.88], [-2.04, 1.97, 16.87], [-1.96, 0.08, 16.87], [-3.93, 2.06, 16.87], [-4.01, 0.01, 18.86], [-5.97, -1.95, 18.86], [-2.01, 2.0, 20.82], [-1.96, 0.06, 20.86], [-3.95, 2.05, 20.86], [-3.98, 0.03, 22.78], [-5.98, -1.96, 22.8], [-5.99, -1.97, 24.74], [-2.01, 0.03, 24.93], [-3.98, 2.0, 24.93], [-8.02, -0.0, 7.04], [-1.96, -1.95, 6.99], [-6.04, 1.97, 8.88], [-5.98, 0.07, 8.9], [-3.95, -1.97, 8.9], [-8.02, 0.0, 10.94], [-1.96, -1.95, 10.93], [-6.06, 1.97, 12.9], [-5.97, 0.08, 12.9], [-3.94, -1.96, 12.9], [-8.02, 0.01, 14.88], [-5.96, 2.06, 14.88], [-6.06, 1.97, 16.87], [-5.97, 0.08, 16.87], [-3.94, -1.96, 16.87], [-8.02, 0.01, 18.86], [-5.96, 2.06, 18.86], [-2.02, -2.01, 20.78], [-5.97, 0.08, 20.86], [-3.94, -1.96, 20.86], [-7.99, 0.03, 22.85], [-5.97, 2.05, 22.94], [-1.97, -1.97, 24.8], [-5.94, 0.05, 24.93], [-3.97, -1.92, 24.93], [-7.99, 0.04, 37.79], [-4.83, 0.92, 36.84], [-3.1, -0.8, 36.84], [-5.97, -1.96, 36.01], [-6.98, 1.04, 35.41], [-4.95, 3.07, 35.4], [-3.97, 0.05, 34.26], [-4.93, -3.01, 33.48], [-7.03, -0.9, 33.49], [-1.97, -1.95, 32.58], [-2.92, 1.09, 31.73], [-5.03, -0.98, 31.74], [-3.99, -3.96, 30.78], [-4.89, 0.96, 29.93], [-3.06, -0.88, 29.93], [-5.99, -1.97, 29.05], [-6.82, 1.2, 28.08], [-1.13, -1.12, 28.08], [-3.97, 0.04, 26.67], [-4.92, -3.04, 26.71], [-7.05, -0.9, 26.71]], "largest_force_eV_per_A": 0.043}, "notes_on_the_results": {"warnings": ["The Fermi level has reached r²SCAN's own conduction band, whose carriers hold it back, so the barriers are less sure. The edges are read just behind the relaxed atoms."]}, "run_times": ["structure search with the learned potential PET-MAD and D3 (71 atoms): 270 s on 16 vCPUs (AMD EPYC).", "r²SCAN+rVV10 potentials and edges of a bulk crystal in our DFT code (5 atoms): 17 s on 16 vCPUs (Intel Xeon).", "HSE06 band edges of a bulk crystal in our DFT code (5 atoms): 19 s on 16 vCPUs (Intel Xeon).", "r²SCAN+rVV10 relaxation of a slab in our DFT code, 7 runs (21 to 71 atoms): 52 to 409 s each on 16 vCPUs (Intel Xeon).", "r²SCAN+rVV10 single point of a slab in our DFT code, 7 runs (21 to 71 atoms): 43 to 266 s each on 16 vCPUs (Intel Xeon)."]}